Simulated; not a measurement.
{"series": "added HX (6.8 per nm², or 3/2 for each (1×1) cell of the unreconstructed face), on bare β-Si₃N₄(10-10)", "what_changes": "the halogen X", "about": "These values are gathered from the members' own records, and the series may have further members that aren't given here. A pair of members is compared in the methods that have both. The methods disagree on it if two put it in opposite orders, each by more than any stated margin, and it's otherwise too close to tell if one is within that margin. Signs are counted likewise. A percentage is null where the mean size is within the margin. Agreement between methods doesn't show that they're right.", "quantities": [{"quantity": "the mean energy of HX(g) → HX(surface, split or whole), in eV", "methods_and_checks": ["r²SCAN+rVV10, on the lowest structures that a search on learned potentials and DFT's relaxations found. A mean or a change counts from the starting surface. RPBE, rev-vdW-DF2 and HSE06 are single points on the r²SCAN+rVV10 structures and lattice, and of those only rev-vdW-DF2 has dispersion. The cell keeps the untreated lattice, so a modified layer can be strained. Energies have no zero-point, thermal or spin–orbit terms, and none is a barrier. These values haven't been checked against measurements."], "members": [{"member": "F", "note": "Back bonds broken in the cell: 6. Added atoms that lie beneath a neighbour, other than H on N, O or a halogen: 1. Atoms other than H, N, O, S and halogens that lie over 1.2 Å from the starting places that they best match: 1 Si (up to 1.8 Å; 1 lifted by over 1.5 Å, and at most 1.7). Still whole: 0 of the 9 HF. Formed, and still on the surface: 1 NH₃.", "r²SCAN+rVV10": -3.46, "RPBE": -2.87, "rev-vdW-DF2": -3.19, "HSE06": -3.25}, {"member": "Cl", "note": "Back bonds broken in the cell: 6. Added atoms that lie beneath a neighbour, other than H on N, O or a halogen: 0. Atoms other than H, N, O, S and halogens that lie over 1.2 Å from the starting places that they best match: 1 Si (up to 4.1 Å; 1 lifted by over 1.5 Å, and at most 2.3). Still whole: 1 of the 9 HCl. New bonds among the surface's own atoms: 1 Si–N.", "r²SCAN+rVV10": -2.79, "RPBE": -2.15, "rev-vdW-DF2": -2.6, "HSE06": -2.57}, {"member": "Br", "note": "Back bonds broken in the cell: 6. Added atoms that lie beneath a neighbour, other than H on N, O or a halogen: 0. Atoms other than H, N, O, S and halogens that lie over 1.2 Å from the starting places that they best match: 1 Si (up to 4.2 Å; 1 lifted by over 1.5 Å, and at most 2.4). Still whole: 1 of the 9 HBr. New bonds among the surface's own atoms: 1 Si–N.", "r²SCAN+rVV10": -2.66, "RPBE": -1.98, "rev-vdW-DF2": -2.47, "HSE06": -2.41}], "agreement": {"margin": 0.03, "all methods": {"on_each_member's_sign": {"agree": 3, "disagree": 0}, "on_each_pair's_order": {"agree": 3, "disagree": 0}}, "RPBE against r²SCAN+rVV10": {"on_each_member's_sign": {"agree": 3, "disagree": 0}, "on_each_pair's_order": {"agree": 3, "disagree": 0}, "mean_difference": 0.637, "mean_absolute_difference_as_percent_of_the_mean_size": 21.4, "mean_absolute_difference_in_changes_between_members_as_percent_of_their_mean_size": 11.3}, "rev-vdW-DF2 against r²SCAN+rVV10": {"on_each_member's_sign": {"agree": 3, "disagree": 0}, "on_each_pair's_order": {"agree": 3, "disagree": 0}, "mean_difference": 0.217, "mean_absolute_difference_as_percent_of_the_mean_size": 7.3, "mean_absolute_difference_in_changes_between_members_as_percent_of_their_mean_size": 10.0}, "HSE06 against r²SCAN+rVV10": {"on_each_member's_sign": {"agree": 3, "disagree": 0}, "on_each_pair's_order": {"agree": 3, "disagree": 0}, "mean_difference": 0.227, "mean_absolute_difference_as_percent_of_the_mean_size": 7.6, "mean_absolute_difference_in_changes_between_members_as_percent_of_their_mean_size": 5.0}}}, {"quantity": "the rise of the vacuum level over the slab's inside, in eV", "methods_and_checks": ["r²SCAN+rVV10, on the lowest structures that a search on learned potentials and DFT's relaxations found. A mean or a change counts from the starting surface. RPBE, rev-vdW-DF2 and HSE06 are single points on the r²SCAN+rVV10 structures and lattice, and of those only rev-vdW-DF2 has dispersion. The cell keeps the untreated lattice, so a modified layer can be strained. Energies have no zero-point, thermal or spin–orbit terms, and none is a barrier. These values haven't been checked against measurements. A rebuilt layer's shift of levels depends on the structure that its search ended in, which all the methods share. In 76 such layers a second search moved it by a mean 22% (0.24 eV) in r²SCAN+rVV10, and by up to 2 eV, with a change of sign. It moved 78 plain overlayers' shifts by a mean 4%, and seven of those by 0.05 to 0.5 eV."], "members": [{"member": "F", "r²SCAN+rVV10": -0.64, "RPBE": -0.56, "rev-vdW-DF2": -0.63, "HSE06": -0.59}, {"member": "Cl", "r²SCAN+rVV10": -0.44, "RPBE": -0.35, "rev-vdW-DF2": -0.46, "HSE06": -0.44}, {"member": "Br", "r²SCAN+rVV10": -0.46, "RPBE": -0.4, "rev-vdW-DF2": -0.5, "HSE06": -0.48}], "agreement": {"margin": 0.03, "all methods": {"on_each_member's_sign": {"agree": 3, "disagree": 0}, "on_each_pair's_order": {"agree": 2, "disagree": 0, "too_close_to_tell": 1}}, "RPBE against r²SCAN+rVV10": {"on_each_member's_sign": {"agree": 3, "disagree": 0}, "on_each_pair's_order": {"agree": 2, "disagree": 0, "too_close_to_tell": 1}, "mean_difference": 0.0767, "mean_absolute_difference_as_percent_of_the_mean_size": 14.9, "mean_absolute_difference_in_changes_between_members_as_percent_of_their_mean_size": 15.0}, "rev-vdW-DF2 against r²SCAN+rVV10": {"on_each_member's_sign": {"agree": 3, "disagree": 0}, "on_each_pair's_order": {"agree": 2, "disagree": 0, "too_close_to_tell": 1}, "mean_difference": -0.0167, "mean_absolute_difference_as_percent_of_the_mean_size": 4.5, "mean_absolute_difference_in_changes_between_members_as_percent_of_their_mean_size": 25.0}, "HSE06 against r²SCAN+rVV10": {"on_each_member's_sign": {"agree": 3, "disagree": 0}, "on_each_pair's_order": {"agree": 2, "disagree": 0, "too_close_to_tell": 1}, "mean_difference": 0.01, "mean_absolute_difference_as_percent_of_the_mean_size": 4.5, "mean_absolute_difference_in_changes_between_members_as_percent_of_their_mean_size": 35.0}}}, {"quantity": "the energy to take off SiX₄(g), in eV", "methods_and_checks": ["r²SCAN+rVV10. Each value is one local removal from the lowest structure that a search found, with ligands from within 5 Å. What stays behind was only relaxed, so a value is an upper bound, and can jump by several eV between members with the atom that was within reach and how well its hole heals. All the methods share those structures, so their agreement doesn't make such a jump a trend in etching. None has been checked against a measurement. RPBE, rev-vdW-DF2 and HSE06 are single points on the r²SCAN+rVV10 structures and lattice, and of those only rev-vdW-DF2 has dispersion. The cell keeps the untreated lattice, so a modified layer can be strained. Energies have no zero-point, thermal or spin–orbit terms, and none is a barrier."], "members": [{"member": "F", "note": "Bonds cut: 3 Si–N and 3 Si–F. It had 1 of its 4 ligands, and took 3 from other atoms.", "r²SCAN+rVV10": 5.65, "RPBE": 3.97, "rev-vdW-DF2": 5.18, "HSE06": 4.95}, {"member": "Cl", "note": "Bonds cut: 3 Si–N, 1 Cl–H and 2 Si–Cl. It had 1 of its 4 ligands, and took 3 from other atoms.", "r²SCAN+rVV10": 3.29, "RPBE": 1.26, "rev-vdW-DF2": 3.07, "HSE06": 2.31}, {"member": "Br", "note": "Bonds cut: 1 Si–N and 1 Si–Br. It had 3 of its 4 ligands, and took 1 from other atoms.", "r²SCAN+rVV10": 2.13, "RPBE": -0.4, "rev-vdW-DF2": 1.91, "HSE06": 0.94}], "agreement": {"margin": 0.03, "all methods": {"on_each_member's_sign": {"agree": 2, "disagree": 1}, "on_each_pair's_order": {"agree": 3, "disagree": 0}}, "RPBE against r²SCAN+rVV10": {"on_each_member's_sign": {"agree": 2, "disagree": 1}, "on_each_pair's_order": {"agree": 3, "disagree": 0}, "mean_difference": -2.08, "mean_absolute_difference_as_percent_of_the_mean_size": 56.4, "mean_absolute_difference_in_changes_between_members_as_percent_of_their_mean_size": 24.1}, "rev-vdW-DF2 against r²SCAN+rVV10": {"on_each_member's_sign": {"agree": 3, "disagree": 0}, "on_each_pair's_order": {"agree": 3, "disagree": 0}, "mean_difference": -0.303, "mean_absolute_difference_as_percent_of_the_mean_size": 8.2, "mean_absolute_difference_in_changes_between_members_as_percent_of_their_mean_size": 7.1}, "HSE06 against r²SCAN+rVV10": {"on_each_member's_sign": {"agree": 3, "disagree": 0}, "on_each_pair's_order": {"agree": 3, "disagree": 0}, "mean_difference": -0.957, "mean_absolute_difference_as_percent_of_the_mean_size": 25.9, "mean_absolute_difference_in_changes_between_members_as_percent_of_their_mean_size": 13.9}}}, {"quantity": "the energy to take off NH₃(g), in eV", "methods_and_checks": ["r²SCAN+rVV10. Each value is one local removal from the lowest structure that a search found, with ligands from within 5 Å. What stays behind was only relaxed, so a value is an upper bound, and can jump by several eV between members with the atom that was within reach and how well its hole heals. All the methods share those structures, so their agreement doesn't make such a jump a trend in etching. None has been checked against a measurement. RPBE, rev-vdW-DF2 and HSE06 are single points on the r²SCAN+rVV10 structures and lattice, and of those only rev-vdW-DF2 has dispersion. The cell keeps the untreated lattice, so a modified layer can be strained. Energies have no zero-point, thermal or spin–orbit terms, and none is a barrier."], "members": [{"member": "F", "note": "Bonds cut: none. It had 3 of its 3 ligands already.", "r²SCAN+rVV10": 0.58, "RPBE": 0.23, "rev-vdW-DF2": 0.55, "HSE06": 0.39}, {"member": "Cl", "note": "Bonds cut: 3 Si–N and 3 N–H. It had none of its 3 ligands, and took 3 from other atoms.", "r²SCAN+rVV10": 5.68, "RPBE": 4.54, "rev-vdW-DF2": 5.25, "HSE06": 5.47}, {"member": "Br", "note": "Bonds cut: 3 Si–N and 3 N–H. It had none of its 3 ligands, and took 3 from other atoms.", "r²SCAN+rVV10": 5.69, "RPBE": 4.55, "rev-vdW-DF2": 5.25, "HSE06": 5.47}], "agreement": {"margin": 0.03, "all methods": {"on_each_member's_sign": {"agree": 3, "disagree": 0}, "on_each_pair's_order": {"agree": 2, "disagree": 0, "too_close_to_tell": 1}}, "RPBE against r²SCAN+rVV10": {"on_each_member's_sign": {"agree": 3, "disagree": 0}, "on_each_pair's_order": {"agree": 2, "disagree": 0, "too_close_to_tell": 1}, "mean_difference": -0.877, "mean_absolute_difference_as_percent_of_the_mean_size": 22.0, "mean_absolute_difference_in_changes_between_members_as_percent_of_their_mean_size": 15.5}, "rev-vdW-DF2 against r²SCAN+rVV10": {"on_each_member's_sign": {"agree": 3, "disagree": 0}, "on_each_pair's_order": {"agree": 2, "disagree": 0, "too_close_to_tell": 1}, "mean_difference": -0.3, "mean_absolute_difference_as_percent_of_the_mean_size": 7.5, "mean_absolute_difference_in_changes_between_members_as_percent_of_their_mean_size": 8.0}, "HSE06 against r²SCAN+rVV10": {"on_each_member's_sign": {"agree": 3, "disagree": 0}, "on_each_pair's_order": {"agree": 2, "disagree": 0, "too_close_to_tell": 1}, "mean_difference": -0.207, "mean_absolute_difference_as_percent_of_the_mean_size": 5.2, "mean_absolute_difference_in_changes_between_members_as_percent_of_their_mean_size": 0.6}}}]}